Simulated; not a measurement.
{"property": "segregation of a dopant, solute or vacancy to a planar fault", "host": "Si", "host_structure": "hexagonal-diamond", "fault": "I3 (T2) stacking fault on (0 0 0 1)", "guest": "Ge on a site of Si, neutral", "series": ["Guests on sites of Si at the I3 (T2) stacking fault on (0 0 0 1) in hexagonal-diamond Si"], "definition": "A segregation energy is that of the cell with the guest at a site, less that with it at the reference, 14.6 Å from the fault's middle. A negative one means that the fault binds the guest. The record is for this charge alone, which needn't be the stable one.", "method": "r²SCAN in VASP 6.6.1, with plane waves and PAW, in a fixed periodic cell of 240 sites, in which the faults lie 32 Å apart and the guest 13.3 Å from its images. The learned potential PET-MAD, which knows no charge, relaxed 24 starts, with the guest or its neighbours pushed off each site. r²SCAN relaxed every atom, from each ideal site, shaken and without symmetry. It took the PAW files Si and Ge_d, and our own optimiser moved the atoms. Any Bader charges are critic2's, on VASP's grid, and any moments are within the PAW spheres. The plane waves had a cutoff of 390 eV, with Gaussian smearing of 0.01 eV, and energies are taken to zero width. The k-mesh was 2×2×1, shifted off Γ. Each final structure was run with and without spin, unless it had closed shells and a gap of over 0.4 eV, and the lower state kept. HSE06 and PBEsol repeated the main sites as single points on r²SCAN's structures, at 390 and 390 eV. The structures were scaled by 0.999 for PBEsol, which brings the pure host to that functional's own volume. HSE06 began from r²SCAN's spin, at the one k-point (¼, ¼, ¼) and with a coarser grid for the orbitals, and its energies add r²SCAN's change from those to its own mesh and grid. There is no spin–orbit coupling, and no vibration or temperature. Neighbours are listed out to 2.87 Å, or to 1.22 times the nearest one's distance if that is more. The clean fault's and the perfect crystal's values are from smaller cells, with their own meshes and cutoffs.", "known_errors": "No segregation energy has been checked against a measurement. Wider or longer cells moved ten guests' energies by 0.003 eV (3%) on average, and at most by 0.019. A search with about three times the starts, and harder shakes, changed one of 32 cases drawn at random by over 0.01 eV: an interstitial H, by 0.08. None of those guests had a lone pair. Any checks and tests that are quoted were made in another program, our DFT code, on like cells. On 33 cases in semiconductors, the two programs' segregation energies differed on average by 0.005 eV (2%) in r²SCAN and 0.004 (2%) in HSE06, and at most by 0.04 of 1.5 eV.", "segregation_energy_on_the_site_nearest_the_fault's_middle_eV": {"r2SCAN": -0.005, "HSE06": -0.004, "PBEsol": -0.006}, "agreement": "Every method is within 0.01 of zero.", "sites": [{"height_ang": -1.19, "segregation_energy_eV": {"r2SCAN": -0.005, "HSE06": -0.004, "PBEsol": -0.006}, "r2SCAN": {"without_the_guest": {"stacking": "hexagonal", "neighbours_ang": "3 Si at 2.349, 1 Si at 2.372"}, "neighbours_ang": "3 Si at 2.385, 1 Si at 2.406", "move_off_the_site_ang": 0.0, "bader_charge_e": -0.4, "gap_on_a_mesh_that_misses_the_band_edges_eV": 0.93}}, {"height_ang": -1.98, "segregation_energy_eV": {"r2SCAN": 0.015, "HSE06": 0.014, "PBEsol": 0.013}, "r2SCAN": {"without_the_guest": {"stacking": "cubic", "neighbours_ang": "4 Si at 2.350"}, "neighbours_ang": "4 Si at 2.385", "move_off_the_site_ang": 0.0, "bader_charge_e": -0.4, "gap_on_a_mesh_that_misses_the_band_edges_eV": 0.92}}, {"height_ang": -4.33, "segregation_energy_eV": {"r2SCAN": 0.014}, "r2SCAN": {"without_the_guest": {"stacking": "cubic", "neighbours_ang": "4 Si at 2.350"}, "neighbours_ang": "4 Si at 2.385", "move_off_the_site_ang": 0.0, "bader_charge_e": -0.4, "gap_on_a_mesh_that_misses_the_band_edges_eV": 0.92}}, {"height_ang": -5.13, "segregation_energy_eV": {"r2SCAN": -0.003}, "r2SCAN": {"without_the_guest": {"stacking": "hexagonal", "neighbours_ang": "3 Si at 2.349, 1 Si at 2.371"}, "neighbours_ang": "3 Si at 2.384, 1 Si at 2.405", "move_off_the_site_ang": 0.0, "bader_charge_e": -0.4, "gap_on_a_mesh_that_misses_the_band_edges_eV": 0.92}}, {"height_ang": -13.83, "segregation_energy_eV": {"r2SCAN": 0.0}, "r2SCAN": {"without_the_guest": {"stacking": "hexagonal", "neighbours_ang": "3 Si at 2.351, 1 Si at 2.369"}, "neighbours_ang": "3 Si at 2.387, 1 Si at 2.402", "move_off_the_site_ang": 0.0, "bader_charge_e": -0.4, "gap_on_a_mesh_that_misses_the_band_edges_eV": 0.92}}, {"height_ang": 14.63, "role": "the reference", "stands_at_eV": 0.0, "r2SCAN": {"without_the_guest": {"stacking": "hexagonal", "neighbours_ang": "3 Si at 2.351, 1 Si at 2.369"}, "neighbours_ang": "3 Si at 2.387, 1 Si at 2.402", "move_off_the_site_ang": 0.0, "bader_charge_e": -0.4, "gap_on_a_mesh_that_misses_the_band_edges_eV": 0.92}}], "change_in_the_fault's_energy_for_each_percent_of_those_sites_mJ_per_m2": {"about": "It's an estimate for dilute guests spread at random, with no segregation. One part sums the energies on the 8 atomic planes of Si nearest the fault, and is uncertain by about 0.5, from the reference alone. The other is from the fault's own stress, as each per cent changes the lattice by +0.035%, taken as alike along all axes.", "r2SCAN": 0.1, "its_parts": {"from_the_sites": 0.5, "from_the_lattice": -0.4}}, "relaxation_volume_at_the_reference_from_the_cell's_pressure_r2SCAN_ang3": 2.1, "clean_fault_r2SCAN": {"energy_mJ_per_m2": -84.4, "expansion_along_the_normal_ang": -0.052, "volume_for_each_site_ang3": 20.08}, "perfect_crystal_r2SCAN": {"space_group": "P6_3/mmc (194)", "unstrained_cell_to_which_the_indices_refer": {"a_ang": 3.829, "b_ang": 3.829, "c_ang": 6.337, "alpha": 90.0, "beta": 90.0, "gamma": 120.0}, "bulk_modulus_at_fixed_shape_and_sites_GPa": 97, "unstrained_gap_on_its_own_denser_mesh_eV": 0.62}, "structures_r2SCAN": {"about": "The atoms are those nearest the guest, in Å from it, with z along the fault's normal.", "cell_ang": [[11.487, -6.632, 0.0], [0.0, 13.264, 0.0], [0.0, 0.0, 31.632]], "at_a_height_of_-1.19_ang": ["Ge 0.000 0.000 0.000", "Si 1.943 -1.121 -0.808", "Si -1.944 -1.120 -0.807", "Si -0.001 2.245 -0.807", "Si -0.001 0.001 2.406", "Si -1.921 -3.322 -0.002", "Si 1.919 -3.322 -0.003", "Si 1.917 3.325 -0.003", "Si 3.838 -0.001 -0.003", "Si -3.839 -0.001 -0.003", "Si -1.919 3.325 -0.003", "Si -1.920 -1.107 -3.154", "Si -0.001 2.216 -3.153", "Si 1.918 -1.107 -3.154", "Si 1.918 -1.106 3.171", "Si -1.919 -1.107 3.172", "Si 0.000 2.217 3.172"], "at_the_reference": ["Ge 0.000 0.000 0.000", "Si -1.943 -1.123 -0.813", "Si 1.943 -1.123 -0.814", "Si 0.000 2.244 -0.814", "Si -0.001 -0.001 2.402", "Si 1.918 3.324 -0.004", "Si -1.919 3.323 -0.004", "Si 3.838 -0.002 -0.004", "Si 1.920 -3.324 -0.004", "Si -3.838 -0.001 -0.004", "Si -1.920 -3.324 -0.004", "Si 1.919 -1.108 3.172", "Si 0.000 2.215 3.172", "Si -1.919 -1.108 3.173", "Si -1.919 -1.108 -3.178", "Si 0.000 2.215 -3.178", "Si 1.919 -1.109 -3.178", "Si 0.000 -0.001 -3.967"]}, "run_times": ["r²SCAN relaxation of the perfect crystal, in VASP (4 atoms): 144 s on 16 vCPUs (AMD EPYC).", "r²SCAN relaxation of a fault, with single points of it and of the perfect crystal, in VASP (20 atoms): 182 s on 32 vCPUs (AMD EPYC).", "a search of a guest's sites and forms on the learned potential PET-MAD (240 atoms): 79 s on 16 vCPUs (Intel Xeon).", "r²SCAN runs of the wide cell without a guest, in VASP, 2 runs (240 atoms): 946 to 2,358 s each on 32 vCPUs (AMD EPYC).", "r²SCAN relaxation and single point of a guest at one site, in VASP, 6 runs (240 atoms): 1,400 to 2,612 s each on 32 vCPUs (AMD EPYC, Intel Xeon).", "HSE06 single points on r²SCAN's structures, in VASP, 3 runs (240 atoms): 2,844 to 4,581 s each on 32 vCPUs (AMD EPYC).", "PBEsol search for the perfect crystal's volume, in VASP (4 atoms): 27 s on 16 vCPUs (AMD EPYC).", "PBEsol single points on r²SCAN's structures, in VASP, 3 runs (240 atoms): 405 to 563 s each on 32 vCPUs (AMD EPYC)."]}